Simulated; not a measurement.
{"reaction": "NbH3Cp2 + O → NbH2Cp2 + OH", "what": "Abstraction in the gas: O takes H from Nb.", "abbreviations": {"Cp": "cyclopentadienyl, C5H5"}, "about": "One reaction of two uncharged molecules in the gas. The first is a precursor for atomic layer or chemical vapour deposition, a fragment of one or the product of its earlier exchanges, and the other a co-reactant, etchant, by-product or radical that it may meet. Such reactions run where doses overlap, and are only analogues of those on a surface. The reaction was listed by rule, so the same pair may react faster in another way, and its molecules may never have been made. Each is taken as a monomer, though some, such as BH3 and many of Al's, dimerise. Formulas show which atoms are joined, and no multiple bonds.", "method": {"program": "PySCF 2.15.1, in Gaussian basis sets with density fitting. Elements beyond Kr have scalar-relativistic core potentials, and lighter ones no relativity.", "search": "The learned potential OrbMol-v2 searched each molecule's shapes, conformers and spins. It sought the path from random guesses with the bonds half made, and by drawing the free molecules together, and followed each saddle down on both sides. Isomers of one complex are taken to interconvert freely.", "structures": "The lowest few forms of each molecule and the lowest path's saddles were relaxed in ωB97X-D3(BJ), in def2-TZVP with def2-SVP on C and H. So were that path's intermediates, and the reactants' complex and the deepest one where the potential binds them by over 34 kJ/mol, in one whole spin. That functional also gave the harmonic vibrations (by finite differences), the dipoles, the Mayer bond orders and the Hirshfeld charges, whose free atoms are spherical, spin-restricted Hartree–Fock ones.", "energies": "Single points on those structures in def2-TZVPD, with no counterpoise correction. ωB97M-V is the main method, and each molecule has the spin that is lowest in it. Open shells are unrestricted, and so is a singlet saddle, pair's complex or molecule with a partly filled d shell, where ωB97X-D3(BJ) finds that lower. Those states were tested for stability only in that functional, from which the others start. The d⁰ molecules of Cr, Ru and Os were tested too, unless a doubt says otherwise, but are taken as open shells only where all four functionals prefer that by 8 kJ/mol or more, since exact exchange favours it. Other singlet molecules are restricted and untested. r²SCAN has no exact exchange, and usually puts barriers too low. Spin–orbit coupling is left out, but for the levels of free O, OH and halogen atoms, which are from separate first-order PBE0 runs in our DFT code.", "thermal_terms": "Ideal gases at 1 bar, of rigid rotors with unscaled harmonic vibrations, each in one conformer. The entropy of modes under about 100 cm⁻¹ is damped by Grimme's formula. All the methods share these terms."}, "known_errors": ["Against measurements on small molecules, ωB97M-V missed three of our five marks. Its reaction enthalpies are off by 7 kJ/mol on average (8%) in 27 cases with no transition metal, which passed, and by 20 (24%) in 14 with one, which missed. Its 16 rates of abstraction are off threefold on average, which passed. Its 12 other rates are off twentyfold, and their changes between like cases by 106%, which missed. The worst are its only two of transition metals: Ti(NMe2)4 with NH3 is ten million times too slow, for no known reason, and Fe(CO)4 with H2, which changes spin, 20,000 times too fast. Its 20 activation energies are off by 7 kJ/mol (42%), which missed. In that order CCSD(T), which lacks that Ti case, is off by 6%, 16%, elevenfold, eightfold and 21%. Four more cases have no calculated rate. Nearly all the rates are of silanes and germanes, and none is of Mo, W, Ru, Rh or Ir, nor of an exchange between centres, a silylation, an addition to an oxo or a transfer of O.", "In 47 random cases with a rate, most of them small, a separate search from other random starts gave one over ten times higher in 1 (2%), by 300,000 times, and over ten times lower in 2.", "DFT refines only the potential's lowest saddle for a stage, unless that fails. "], "molecules": {"NbH3Cp2": {"spin": "singlet", "reacting_bonds": ["Nb–H 1.74 Å, order 0.85"], "charges_e": ["Nb +0.41"], "dipole_D": 2.47, "symmetry_number": 2}, "O": {"spin": "triplet", "dipole_D": 0.0, "symmetry_number": 1}, "NbH2Cp2": {"spin": "doublet", "charges_e": ["Nb +0.42"], "dipole_D": 2.42, "symmetry_number": 2}, "OH": {"spin": "doublet", "reacting_bonds": ["O–H 0.98 Å, order 0.99"], "charges_e": ["O -0.17"], "dipole_D": 1.75, "symmetry_number": 1}}, "reaction_enthalpy_at_298_K_kJ_mol": {"ωB97M-V": -180.9, "PW6B95-D3(BJ)": -172.6, "PBE0-D3(BJ)": -176.0, "r²SCAN-D4": -181.7, "range": "9.1 kJ/mol, 5% of their mean size", "signs": "agree"}, "of_which_zero_point_kJ_mol": -3.9, "reaction_entropy_at_298_K_J_mol_K": 31.7, "ωB97M-V_reaction_free_energy_at_1_bar_kJ_mol": {"100 °C": -192.6, "200 °C": -195.7, "300 °C": -198.7, "400 °C": -201.6}, "paths": [{"whole_spin": "triplet", "tries": 304, "path": "The lowest found, which DFT didn't confirm whole, so it has no rate. A lower one may exist.", "stages": [{"no_saddle_in_DFT": "The potential has one between the reactants' complex and the products' complex. DFT converged no saddle from it.", "electronic_energy_of_the_potentials_saddle_over_the_free_reactants_kJ_mol": {"ωB97M-V": -6.3, "PW6B95-D3(BJ)": -9.4, "PBE0-D3(BJ)": -5.1, "r²SCAN-D4": -8.5, "range": "4.3 kJ/mol, of values near zero", "signs": "agree"}}], "lowest_complexes_found": [{"what": "the products' complex", "enthalpy_over_the_free_reactants_at_298_K_kJ_mol": {"ωB97M-V": -205.6, "PW6B95-D3(BJ)": -197.5, "PBE0-D3(BJ)": -203.3, "r²SCAN-D4": -208.9, "range": "11.4 kJ/mol, 6% of their mean size", "signs": "agree"}, "entropy_at_298_K_J_mol_K": -87.9, "parting": ["Nb–H 2.79 Å, order 0.07"], "forming": ["O–H 0.99 Å, order 0.91"], "charge_on_the_first_reactants_atoms_e": 0.2, "spin_on_them": 1.04}]}], "doubts": ["Some of these results are doubtful; see the notes after them."], "notes_on_the_results": {"doubts": ["In DFT a triplet complex of the two, or a descent from their saddle, relaxed to a form with a new H–H bond, which isn't listed. So the pair may lose H2 instead of giving these products."]}, "run_times": ["search over shapes, conformers and spins, with the learned potential OrbMol-v2, 3 runs (2 to 24 atoms): 9 to 170 s each on 4 vCPUs (AMD EPYC, Intel Xeon).", "ωB97X-D3(BJ) relaxations and vibrations, and single points in four functionals, in PySCF, 2 runs (23 to 24 atoms): 2,038 to 2,637 s each on 8 vCPUs (AMD EPYC).", "ωB97X-D3(BJ) relaxations and vibrations, and single points in four functionals, in PySCF, 2 runs (1 to 2 atoms): 5 to 7 s each on 4 vCPUs (AMD EPYC).", "search for a reaction's path, with the learned potential OrbMol-v2, 2 runs (25 atoms): 1,111 to 2,170 s each on 16 vCPUs (AMD EPYC).", "ωB97X-D3(BJ) saddle search and vibrations, and single points in four functionals, in PySCF (25 atoms): 9,588 s on 8 vCPUs (AMD EPYC).", "ωB97X-D3(BJ) relaxation of a complex, in PySCF (25 atoms): 7,427 s on 8 vCPUs (Intel Xeon).", "ωB97X-D3(BJ) relaxation of a complex, its vibrations, and single points in four functionals, in PySCF (25 atoms): 10,514 s on 8 vCPUs (AMD EPYC)."]}